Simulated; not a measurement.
{"reaction": "Co(CH2CHCH2)(CO)3 + HI → CoI(CO)3 + CH3CHCH2", "what": "Protolysis in the gas: the I of HI takes the place of CH2CHCH2 on Co, and that leaves with its H.", "abbreviations": {"CH2CHCH2": "allyl"}, "about": "One reaction of two uncharged molecules in the gas. The first is a precursor for atomic layer or chemical vapour deposition, a fragment of one or the product of its earlier exchanges, and the other a co-reactant, etchant, by-product or radical that it may meet. Such reactions run where doses overlap, and are only analogues of those on a surface. The reaction was listed by rule, so the same pair may react faster in another way, and its molecules may never have been made. Each is taken as a monomer, though some, such as BH3 and many of Al's, dimerise. Formulas show which atoms are joined, and no multiple bonds.", "method": {"program": "PySCF 2.15.1, in Gaussian basis sets with density fitting. Elements beyond Kr have scalar-relativistic core potentials, and lighter ones no relativity.", "search": "The learned potential OrbMol-v2 searched each molecule's shapes, conformers and spins. It sought the path from random guesses with the bonds half made, and by drawing the free molecules together, and followed each saddle down on both sides. Isomers of one complex are taken to interconvert freely.", "structures": "The lowest few forms of each molecule and the lowest path's saddles were relaxed in ωB97X-D3(BJ), in def2-TZVP with def2-SVP on C and H. So were that path's intermediates, and the reactants' complex and the deepest one where the potential binds them by over 34 kJ/mol, in one whole spin. That functional also gave the harmonic vibrations (by finite differences), the dipoles, the Mayer bond orders and the Hirshfeld charges, whose free atoms are spherical, spin-restricted Hartree–Fock ones.", "energies": "Single points on those structures in def2-TZVPD, with no counterpoise correction. ωB97M-V is the main method, and each molecule has the spin that is lowest in it. Open shells are unrestricted, and so is a singlet saddle, pair's complex or molecule with a partly filled d shell, where ωB97X-D3(BJ) finds that lower. Those states were tested for stability only in that functional, from which the others start. The d⁰ molecules of Cr, Ru and Os were tested too, unless a doubt says otherwise, but are taken as open shells only where all four functionals prefer that by 8 kJ/mol or more, since exact exchange favours it. Other singlet molecules are restricted and untested. r²SCAN has no exact exchange, and usually puts barriers too low. Spin–orbit coupling is left out, but for the levels of free O, OH and halogen atoms, which are from separate first-order PBE0 runs in our DFT code.", "CCSD(T)": "On restricted Hartree–Fock orbitals with a frozen core, in def2-TZVPP, plus MP2's change on going to def2-QZVPP. It isn't extrapolated to a complete basis. Transition metals' outer s and p shells, and the d shells of Ga to Br and In to I, are correlated in these valence bases with no counterpoise correction, which overbinds their saddles and complexes (by up to 26 kJ/mol, or 39%, in a few tests in MP2).", "thermal_terms": "Ideal gases at 1 bar, of rigid rotors with unscaled harmonic vibrations, each in one conformer. The entropy of modes under about 100 cm⁻¹ is damped by Grimme's formula. All the methods share these terms.", "rates": "Transition-state theory from the free reactants over each saddle, with Eckart's tunnelling. That is in series with their meeting, as hard spheres 5 Å across, and with the products' parting, by detailed balance with such a meeting (or for a single product, with its falling apart at kT/h). They're forward rates, in the limit of high pressure, with any complex in a steady state. An error of 10 kJ/mol changes one eightfold at 300 °C. The shared entropies' error can be tenfold too, and isn't in the spread."}, "known_errors": ["Against measurements on small molecules, ωB97M-V missed three of our five marks. Its reaction enthalpies are off by 7 kJ/mol on average (8%) in 27 cases with no transition metal, which passed, and by 20 (24%) in 14 with one, which missed. Its 16 rates of abstraction are off threefold on average, which passed. Its 12 other rates are off twentyfold, and their changes between like cases by 106%, which missed. The worst are its only two of transition metals: Ti(NMe2)4 with NH3 is ten million times too slow, for no known reason, and Fe(CO)4 with H2, which changes spin, 20,000 times too fast. Its 20 activation energies are off by 7 kJ/mol (42%), which missed. In that order CCSD(T), which lacks that Ti case, is off by 6%, 16%, elevenfold, eightfold and 21%. Four more cases have no calculated rate. Nearly all the rates are of silanes and germanes, and none is of Mo, W, Ru, Rh or Ir, nor of an exchange between centres, a silylation, an addition to an oxo or a transfer of O.", "In 47 random cases with a rate, most of them small, a separate search from other random starts gave one over ten times higher in 1 (2%), by 300,000 times, and over ten times lower in 2.", "DFT refines only the potential's lowest saddle for a stage, unless that fails. "], "molecules": {"Co(CH2CHCH2)(CO)3": {"spin": "singlet", "reacting_bonds": ["Co–C 1.99 Å, order 0.48; summed over that group's 3 donor atoms, 1.93"], "charges_e": ["Co -0.02"], "dipole_D": 1.75, "symmetry_number": 1}, "HI": {"spin": "singlet", "reacting_bonds": ["H–I 1.61 Å, order 0.99"], "dipole_D": 0.51, "symmetry_number": 1}, "CoI(CO)3": {"spin": "triplet", "reacting_bonds": ["Co–I 2.45 Å, order 1.01"], "charges_e": ["Co +0.02"], "dipole_D": 4.57, "symmetry_number": 3}, "CH3CHCH2": {"spin": "singlet", "reacting_bonds": ["H–C 1.10 Å, order 0.96"], "dipole_D": 0.39, "symmetry_number": 1}}, "reaction_enthalpy_at_298_K_kJ_mol": {"ωB97M-V": -107.7, "PW6B95-D3(BJ)": -104.7, "PBE0-D3(BJ)": -92.5, "r²SCAN-D4": -31.7, "CCSD(T)": -27.7, "range": "80.0 kJ/mol, 110% of their mean size", "signs": "agree"}, "of_which_zero_point_kJ_mol": 2.5, "reaction_entropy_at_298_K_J_mol_K": 69.3, "ωB97M-V_reaction_free_energy_at_1_bar_kJ_mol": {"100 °C": -133.2, "200 °C": -139.5, "300 °C": -145.6, "400 °C": -151.6}, "paths": [{"whole_spin": "singlet", "tries": 176, "path": "The lowest found. A lower one may exist.", "stages": [{"imaginary_mode_cm-1": "1029i", "enthalpy_over_the_free_reactants_at_298_K_kJ_mol": {"ωB97M-V": 71.4, "PW6B95-D3(BJ)": 69.0, "PBE0-D3(BJ)": 61.3, "r²SCAN-D4": 68.1, "range": "10.1 kJ/mol, 15% of their mean size", "signs": "agree"}, "of_which_zero_point_kJ_mol": -0.1, "entropy_at_298_K_J_mol_K": -142.4, "parting": ["Co–C 1.96 Å, order 0.59; summed over that group's 3 donor atoms, 1.86", "H–I 2.07 Å, order 0.45"], "forming": ["Co–I 3.67 Å, order 0.15", "H–C 1.39 Å, order 0.36"], "other_bonds_between_the_two": ["Co–H 1.88 Å, order 0.20"], "charge_on_the_first_reactants_atoms_e": 0.4, "structure_Å": "Co 0.00 0.00 0.00; C -0.51 1.57 -1.26; H -1.26 2.16 -0.72; H 0.28 2.16 -1.74; C -0.84 0.30 -1.74; H -0.35 -0.16 -2.60; C -1.85 -0.41 -0.96; H -2.11 -1.42 -1.30; H -2.73 0.18 -0.68; C 0.46 -1.76 0.32; O 0.79 -2.83 0.48; C -0.32 0.86 1.67; O -0.43 1.43 2.63; C 1.71 0.46 -0.26; O 2.78 0.79 -0.45; I -2.57 -1.70 1.99; H -1.68 -0.75 0.38"}], "lowest_complexes_found": [{"what": "the products' complex", "enthalpy_over_the_free_reactants_at_298_K_kJ_mol": {"ωB97M-V": -100.4, "PW6B95-D3(BJ)": -100.7, "PBE0-D3(BJ)": -101.6, "r²SCAN-D4": -82.5, "range": "19.1 kJ/mol, 20% of their mean size", "signs": "agree"}, "entropy_at_298_K_J_mol_K": -139.8, "parting": ["Co–C 2.08 Å, order 0.59; summed over that group's 3 donor atoms, 1.21", "H–I 3.25 Å, order 0.00"], "forming": ["Co–I 2.56 Å, order 0.77", "H–C 1.10 Å, order 0.96"], "other_bonds_between_the_two": ["C–I 2.97 Å, order 0.12", "C–I 2.96 Å, order 0.12"], "charge_on_the_first_reactants_atoms_e": 0.18}]}, {"whole_spin": "triplet", "tries": 128, "path": "The lowest found, which DFT didn't confirm whole, so it has no rate. A lower one may exist.", "stages": [{"no_saddle_in_DFT": "The potential has one between the reactants' complex and the products' complex. DFT converged no saddle from it.", "electronic_energy_of_the_potentials_saddle_over_the_free_reactants_kJ_mol": {"ωB97M-V": 82.2, "PW6B95-D3(BJ)": 78.4, "PBE0-D3(BJ)": 79.8, "r²SCAN-D4": 140.6, "range": "62.2 kJ/mol, 65% of their mean size", "signs": "agree"}}]}], "rates": {"whole_spin": "singlet", "caution": "Some of these results are doubtful; see the notes after them.", "°C": [100, 200, 300, 400], "log10_rate_constant_cm3_per_molecule_and_s": {"ωB97M-V": [-23.6, -21.4, -20.0, -18.9], "PW6B95-D3(BJ)": [-23.2, -21.2, -19.8, -18.8], "PBE0-D3(BJ)": [-22.2, -20.3, -19.1, -18.2], "r²SCAN-D4": [-23.1, -21.1, -19.7, -18.7], "range": [1.4, 1.1, 0.9, 0.7]}, "ωB97M-V_log10_chance_per_collision": [-14.0, -11.9, -10.5, -9.5], "ωB97M-V_limited_at_300_°C_by": "a saddle", "ωB97M-V_tunnelling_factor_at_the_highest_saddle": [2.1, 1.6, 1.3, 1.2], "notes_on_the_results": {"caution": ["The triplet path has no rate, and may lie lower, so the real rate may be far higher than the one given."]}}, "doubts": ["Some of these results are doubtful; see the notes after them."], "notes_on_the_results": {"doubts": ["CCSD(T) is unsure for Co(CH2CHCH2)(CO)3, whose T1 diagnostic is 0.052.", "The rate is the singlet path's, which the products in their lowest spins can reach only by a change of spin. That crossing wasn't calculated, and can make it far slower, unless they can first form in that spin at little cost.", "The triplet path has no rate, and may lie lower, so the real rate may be far higher than the one given."]}, "run_times": ["search over shapes, conformers and spins, with the learned potential OrbMol-v2, 4 runs (2 to 15 atoms): 7 to 78 s each on 4 vCPUs (AMD EPYC, Intel Xeon).", "ωB97X-D3(BJ) relaxations and vibrations, and single points in four functionals, in PySCF (15 atoms): 2,497 s on 8 vCPUs (AMD EPYC).", "ωB97X-D3(BJ) relaxations and vibrations, and single points in four functionals, in PySCF, 2 runs (2 to 9 atoms): 11 to 117 s each on 4 vCPUs (AMD EPYC).", "ωB97X-D3(BJ) relaxations and vibrations, and single points in four functionals, in PySCF (8 atoms): 2,775 s on 16 vCPUs (AMD EPYC).", "search for a reaction's path, with the learned potential OrbMol-v2, 4 runs (17 atoms): 408 to 1,064 s each on 16 vCPUs (AMD EPYC, Intel Xeon).", "ωB97X-D3(BJ) saddle search and vibrations, and single points in four functionals, in PySCF, 2 runs (17 atoms): 1,381 to 28,642 s each on 16 vCPUs (AMD EPYC).", "ωB97X-D3(BJ) relaxation of a complex, its vibrations, and single points in four functionals, in PySCF (17 atoms): 1,653 s on 16 vCPUs (AMD EPYC).", "CCSD(T) in a triple-zeta basis, and MP2 in that and a quadruple-zeta one, in PySCF, 2 runs (8 to 15 atoms): 4,518 to 8,634 s each on 32 vCPUs (AMD EPYC).", "CCSD(T) in a triple-zeta basis, and MP2 in that and a quadruple-zeta one, in PySCF, 2 runs (2 to 9 atoms): 5 to 78 s each on 4 vCPUs (AMD EPYC, Intel Xeon)."]}